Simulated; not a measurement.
{"formula": "Cs2TaAt6", "space_group": "I4/mmm", "property": "magnetic ground state among collinear orders", "method": {"name": "r²SCAN+rVV10", "program": "dft", "known_error": "On insulators without a U in our tests, it told rightly whether a magnet has a net moment or is an antiferromagnet in 124 of 135, missed measured ordered moments by 0.4 μB on average, and gave an order to 9 of 22 that really have none."}, "notes": ["The moments are spins alone, and a site's is that within a sphere whose radius is about 0.4 of its atom's shortest bond.", "The values with spin–orbit coupling rest on a further run, with no atom moved and the spins started along c. All the others leave it out.", "Nearly all the compounds of At from which the hull is built are copies of like elements' compounds, so a missing competing phase is likelier than usual.", "Spin–orbit coupling, left out unless a result names it, is strong in At. In our r²SCAN tests it raised four astatides' formation energies by 0.2 eV per At atom, lowered KAtF₄'s by as much, and narrowed the astatides' gaps by up to 0.9 eV.", "The ground state's band edges weren't searched for again with spin–orbit coupling, so its gap with that may be too wide. The ground state's two gaps alone don't show whether spin–orbit coupling has inverted the bands.", "The magnetic orders were compared without spin–orbit coupling, which is strong on Ta, and can change which is lowest."], "caution": "Some of these results are doubtful; see the notes after them.", "values": {"magnetic_order": "antiferromagnetic", "kind_of_order_is_decided_in_this_method": false, "net_moment_μB_per_formula_unit": 0.0, "site_moments_μB": {"Ta": [0.72, -0.72]}, "with_spin_orbit": {"sizes_of_spin_moments_μB": {"Ta": 0.69}}, "without_it_on_the_same_k_points": {"sizes_of_spin_moments_μB": {"Ta": 0.72}}, "list_of_orders_from_another_structure_or_filling": [{"order": "the ground state's order (spins opposed in 2/3 of the Ta–Ta pairs at 8.29 Å)", "energy_meV_per_magnetic_atom": -25}, {"order": "parallel spins", "energy_meV_per_magnetic_atom": 0}, {"order": "spins opposed in half of the Ta–Ta pairs at 8.29 Å", "energy_meV_per_magnetic_atom": 5.0}, {"order": "no moments", "energy_meV_per_magnetic_atom": 193}]}, "structure": {"cell": {"a": 8.497, "c": 11.3}, "sites": [["Cs", "4d", 0, 0.5, 0.25], ["Ta", "2a", 0, 0, 0], ["At", "4e", 0, 0, 0.2532], ["At", "8h", 0.2425, 0.2425, 0]], "relaxed_in": "r²SCAN+rVV10", "starting_structure": "a guess, made by putting other elements into another crystal's structure, with its cell estimated from like compounds, by learned potentials and a fit to DFT's volumes"}, "ground_state": {"method": "r²SCAN+rVV10", "program": "dft", "energy_above_hull_meV_per_atom": 0}, "notes_on_the_results": {"notes": ["By their coarse meshes of k-points, the list's energies can be several meV off.", "The crystal's relaxation began in space group Fm-3m with 9 atoms in the primitive cell, and didn't keep that symmetry.", "The magnetic order is undecided, since the lowest states are too close to rank with confidence. One of them has a net moment of 1.0 μB per formula unit, and the values are for another. Spins are opposed in all of the Ta–Ta pairs at 8.25 Å and in none at 8.50 Å. The spins form alternating (001) layers, 5.7 Å apart. In the usual cubic axes of the undistorted crystal, they are (100) layers. With its spins parallel, the net moment is 1.00 μB per formula unit, which counts the spin outside the spheres too.", "This is the lowest state found from four collinear starts. The list's distances and energies, per Ta, are from rougher runs with fewer k-points, on the structure to which parallel spins first relaxed. With the two compared states relaxed and with the full k-points, this state lies 0.1 meV per Ta below parallel spins.", "Parallel spins gain 54 meV per Ta by a distortion that changes the crystal's symmetry, to which an opposed order led, and the comparison allows for that.", "The list is from before parallel spins gained 54 meV per Ta, so its differences hold much of that gain, and aren't couplings of the spins.", "Calculated moments can open a gap as narrow as this crystal's in one that is really a metal, as r²SCAN's do in TaSe₂, though a real gap may also be wider."]}}